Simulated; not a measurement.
{"formula": "YNb3S6", "space_group": "P6_3/mcm", "property": "Seebeck coefficient against doping and temperature", "of": {"carriers": "electrons"}, "method": {"name": "Boltzmann equation at a constant relaxation time, on HSE06's bands with spin–orbit coupling, as our own script fitted them to its levels and r²SCAN's", "program": "The DFT code and BoltzTraP2 26.3.1", "known_error": "In our tests on 16 doped crystals with gaps under 1 eV in r²SCAN, it missed 66 measured coefficients by 20 μV/K in the median, and nine in ten by under 70. Our checks add no k-points between the lines that a note describes, so a value can occasionally be off by several times what they show, above all where many bands cross near an edge, as in a supercell."}, "notes": ["Each mass is that of one parabolic band with as many electrons and the same conductivity or Seebeck coefficient. Those are of the electrons alone, and count the undoped crystal's own among them.", "The values without an axis are for grains of all orientations side by side.", "While one sign of carrier conducts, the coefficient depends on how the relaxation time changes with energy, and not on its length. The second set of values has scattering in proportion to the density of states, which in doped crystals missed measurements by more, nearly always falling short, and sometimes had the wrong sign.", "The highest power factor is sought among the dopings of 10¹⁷ to 10²¹ per cm³ that give the coefficient the carriers' own sign, and leave the Fermi level within 0.5 eV of the gap.", "Doping only moves the Fermi level in the static crystal's bands, which is crude at 10²¹ per cm³. Phonon drag and polarons are left out, and whether the crystal can be so doped or so heated isn't calculated."], "caution": "Some of these results are doubtful; see the notes after them.", "values": {"net_doping_per_cm3": [1e+18, 1e+19, 1e+20, 1e+21], "seebeck_coefficient_microvolt_per_K": {"300 K": [-492, -296, -123, -37], "600 K": [-584, -387, -198, -65], "900 K": [-477, -440, -249, -90]}, "seebeck_coefficient_with_scattering_by_density_of_states_microvolt_per_K": {"300 K": [-444, -250, -85, -15], "600 K": [-530, -333, -147, -24], "900 K": [-315, -378, -191, -37]}, "seebeck_coefficient_by_axis_microvolt_per_K": {"a": {"300 K": [-492, -296, -121, -32], "600 K": [-581, -384, -195, -56], "900 K": [-441, -433, -243, -78]}, "c": {"300 K": [-492, -297, -126, null], "600 K": [-587, -390, -202, null], "900 K": [-526, -448, -257, -103]}}, "conductivity_over_relaxation_time_1e18_per_ohm_m_s": {"300 K": [0.058, 0.58, 5.6, 43], "600 K": [0.054, 0.54, 5.2, 42], "900 K": [0.064, 0.49, 4.8, 38]}, "conductivity_over_relaxation_time_by_axis_1e18_per_ohm_m_s": {"a": {"300 K": [0.05, 0.5, 4.8, 36], "600 K": [0.046, 0.46, 4.4, 33], "900 K": [0.055, 0.41, 4.0, 30]}, "c": {"300 K": [0.074, 0.74, 7.1, null], "600 K": [0.07, 0.7, 6.8, null], "900 K": [0.082, 0.66, 6.4, 55]}}, "undoped_seebeck_coefficient_microvolt_per_K": {"600 K": -55, "900 K": -45}, "undoped_seebeck_coefficient_with_scattering_by_density_of_states_microvolt_per_K": {"600 K": 303, "900 K": 164}, "undoped_seebeck_coefficient_by_axis_microvolt_per_K": {"a": {"600 K": -11, "900 K": 38}, "c": {"600 K": null, "900 K": -180}}, "undoped_conductivity_over_relaxation_time_1e18_per_ohm_m_s": {"600 K": 0.0014, "900 K": 0.04}, "undoped_conductivity_over_relaxation_time_by_axis_1e18_per_ohm_m_s": {"a": {"600 K": 0.0012, "900 K": 0.037}, "c": {"600 K": 0.0017, "900 K": 0.046}}, "undoped_carriers_of_each_sign_per_cm3": {"600 K": 1.3e+16, "900 K": 4.2e+17}, "fermi_level_above_the_conduction_band_bottom_eV": {"300 K": [-0.08, -0.02, 0.07, 0.31], "600 K": [-0.22, -0.1, 0.04, 0.3], "900 K": [-0.38, -0.21, -0.01, 0.28]}, "conductivity_mass_in_electron_masses": {"300 K": [0.49, 0.49, 0.51, 0.65], "600 K": [0.52, 0.52, 0.54, 0.68], "900 K": [0.57, 0.57, 0.59, 0.73]}, "seebeck_mass_in_electron_masses": {"300 K": [0.99, 0.99, 1.0, 1.3], "600 K": [1.0, 1.0, 1.0, 1.1], "900 K": [1.0, 1.0, 1.0, 1.1]}, "highest_power_factor_over_relaxation_time_1e10_W_per_m_K2_s": {"300 K": 8.5, "600 K": 23, "900 K": 38}, "doping_at_that_power_factor_per_cm3": {"300 K": 8e+19, "600 K": 2e+20, "900 K": 4e+20}, "seebeck_coefficient_at_that_power_factor_microvolt_per_K": {"300 K": -135, "600 K": -139, "900 K": -149}, "gap_of_these_bands_eV": 0.85}, "structure": {"cell": {"a": 5.821, "c": 13.78}, "sites": [["Y", "2b", 0, 0, 0], ["Nb", "2a", 0, 0, 0.25], ["Nb", "4c", "1/3", "2/3", 0.25], ["S", "12k", 0.3374, 0, 0.136]], "relaxed_in": "r²SCAN", "starting_structure": "a guess, made by putting other elements into another crystal's structure, and relaxing or resizing it with learned potentials"}, "ground_state": {"method": "r²SCAN", "program": "dft", "energy_above_hull_meV_per_atom": 0, "magnetic_order": "none"}, "notes_on_the_results": {"notes": ["The bands are r²SCAN's, corrected by a fit to HSE06's own levels at 36 k-points. Near the edges the fit misses a point that is left out of it by about 4 meV, on average.", "The bands have a gap of 0.85 eV, against a gap of 0.52 eV in r²SCAN with spin–orbit coupling. HSE06 was made self-consistent on a thin k-mesh, which can widen a narrow gap by about 0.05 eV.", "The sums count the calculated bands' states within 1.2 eV of the band edges, with BoltzTraP2's limit on the Fermi function's argument (fd._FD_XMAX) set to 60. For the second set, our script finds the mean squared velocity at each energy in bins of 0.005 meV, on up to eight randomly shifted k-meshes.", "BoltzTraP2 interpolated the bands from 175 k-points that symmetry leaves distinct, and misses further points near the edges by about 2 meV. The crystal's lattice planes lie up to 13.8 Å apart, so each k-point near a band edge was put on a line of 12 across the zone, at right angles to those planes. As a check, the sums were repeated with lines of half as many, and with a Fourier series that is smoother from one line to the next, each time with other random shifts. That changes the given tables of Seebeck coefficients and conductivities by 5% or less, with a coefficient's size taken as at least 86 μV/K and at most 500. Any that it changes by over 5%, or doesn't give, is null, as is an axis's coefficient wherever its conductivity is. So is any mass or power factor that rests on one, or itself changes by over 10%, or whose best doping isn't settled.", "The undoped crystal's own electrons and holes change the coefficient by 10 μV/K or more up to 10¹⁸ per cm³ at 900 K, and the second set's often at heavier doping and lower temperature too. Those values hang on the gap, and on giving electrons and holes the same relaxation time.", "The undoped values hang on the gap, and the coefficient above all on the assumption that electrons and holes have the same relaxation time. At 600 and 900 K the two sets disagree even in its sign, so the bands alone don't settle it. At 600 K they hold only for a perfect crystal, since a real one's defects can outnumber so few carriers. At 300 K so few carriers cross the gap that they aren't given.", "The remaining notes are on the crystal's structure and ground state.", "At its size, the gap in r²SCAN is typically 20 to 40% too narrow, by our tests, and can be under half the real one."]}, "run_times": {"this_property": ["r²SCAN+SOC single point with band energies, 4 runs (20 atoms, 75 k-points): from 18 s (bands at 6 k-points) to 90 s (bands at 79 k-points) on 16 vCPUs (Intel Xeon), summing to 2.7 min.", "Gaussian-process model of a hybrid's correction to the bands, 3 runs: 1 to 2 s each on 4 vCPUs (AMD EPYC), summing to 4 s.", "HSE06+SOC single point with band energies, 5 runs (20 atoms, 18 k-points, bands at 6 k-points, light settings): 3.1 to 6.1 min each on 32 vCPUs (Intel Xeon), summing to 21 min.", "r²SCAN+SOC single point with band energies, 2 runs (20 atoms, 75 k-points, bands at 59 k-points): 2.3 to 3.3 min each on 16 vCPUs (Intel Xeon).", "BoltzTraP2, band interpolation and Boltzmann transport, 3 runs (20 atoms, 14 bands): from 7 s (175 irreducible k-points) to 11 s (115 irreducible k-points) on 4 vCPUs (AMD EPYC), summing to 26 s.", "Together these used 13 vCPU-hours."]}}